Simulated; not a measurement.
{"formula": "Ba5CmO6", "space_group": "C2/m", "property": "magnetic ground state among collinear orders", "method": {"name": "r²SCAN", "program": "dft", "known_error": "On compounds of Ce, Yb and the actinides in our tests, it told rightly whether a magnet has a net moment or is an antiferromagnet in 29 of 41, and gave moments to 30 of 43 that have no magnetic order."}, "notes": ["The moments are spins alone, and a site's is that within a sphere whose radius is about 0.4 of its atom's shortest bond.", "The values with spin–orbit coupling rest on a further run, with no atom moved and the spins started along c. All the others leave it out.", "Nearly all the compounds of Cm from which the hull is built are copies of like elements' compounds, so a missing competing phase is likelier than usual.", "Without a U, r²SCAN can turn an insulating oxide or halide with moments into a metal.", "r²SCAN can choose the wrong magnetic order in a metal."], "caution": "Some of these results are doubtful; see the notes after them.", "structure": {"cell": {"a": 6.653, "b": 11.54, "c": 6.618, "beta": 109.4}, "sites": [["Ba", "2a", 0, 0, 0], ["Ba", "4g", 0, 0.334, 0], ["Ba", "4h", 0, 0.167, 0.5], ["Cm", "2d", 0, 0.5, 0.5], ["O", "4i", 0.2803, 0, 0.7322], ["O", "8j", 0.224, 0.3521, 0.7261]], "relaxed_in": "r²SCAN", "starting_structure": "a guess, made by putting other elements into another crystal's structure, with its cell estimated from like compounds, by learned potentials and a fit to DFT's volumes"}, "values": {"magnetic_order": "antiferromagnetic", "kind_of_order_is_decided_in_this_method": false, "net_moment_μB_per_formula_unit": 0.0, "site_moments_μB": {"Cm": [6.45, -6.45]}, "with_spin_orbit": {"sizes_of_spin_moments_μB": {"Cm": 6.27}}, "without_it_on_the_same_k_points": {"sizes_of_spin_moments_μB": {"Cm": 6.45}}, "list_of_orders": [{"order": "the ground state's order (spins opposed in all of the Cm–Cm pairs at 6.62 Å and 2/3 at 6.66 Å)", "energy_meV_per_magnetic_atom": -2.0}, {"order": "spins opposed in none of the Cm–Cm pairs at 6.62 Å and 2/3 at 6.66 Å", "energy_meV_per_magnetic_atom": -2.0}, {"order": "spins opposed in all of the Cm–Cm pairs at 6.62 Å and none at 6.66 Å", "energy_meV_per_magnetic_atom": -1.8}, {"order": "parallel spins", "energy_meV_per_magnetic_atom": 0}]}, "ground_state": {"method": "r²SCAN", "program": "dft", "energy_above_hull_meV_per_atom": 15}, "notes_on_the_results": {"notes": ["By their coarse meshes of k-points, the list's energies can be several meV off.", "The magnetic order is undecided, since the lowest states are too close to rank with confidence. One of them has a net moment of 7.0 μB per formula unit, and the values are for another. Spins are opposed in all of the Cm–Cm pairs at 6.62 Å and in 2/3 at 6.66 Å. With its spins parallel, the net moment is 7.01 μB per formula unit, which counts the spin outside the spheres too.", "This is the lowest state found from six collinear starts. The list's distances and energies, per Cm, are from rougher runs with fewer k-points, on the structure relaxed from parallel spins. With the full k-points, and relaxed only where that promised a gain, this state lies 2.0 meV per Cm below parallel spins. Relaxing this order promised next to no gain, so its structure is the one to which the parallel start relaxed.", "The ground state's Fermi level lies about 0.7 eV above a gap of about 1.9 eV, with 2 electrons between them for every 24 atoms."]}}